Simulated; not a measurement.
{"formula": "SrTeS3", "space_group": "P2_12_12_1", "property": "band gap", "method": {"name": "HSE06, without phonons or spin–orbit coupling, but for the values that name the coupling", "program": "dft", "known_error": "In our tests on 150 semiconductors to which it gave 1 to 4 eV, HSE06 missed the measured gap by 0.3 eV on average, and was up to about 1 eV too narrow in ionic ones."}, "notes": ["HSE06's band edges were sought on its k-mesh, at points where the ground state's bands lie at or near their edges, and where its own levels pointed to a narrower gap. So a place that symmetry doesn't fix is usually taken from those bands, and is only rough.", "The change that spin–orbit coupling makes to the gap is from HSE06 made self-consistent with it.", "In our tests on 16 gaps under 4 eV, HSE06 with the coupling was 0.2 eV narrower than measured on average, and it can be 1 eV narrower in an ionic crystal.", "Coordinates of k are in the reciprocal axes of the conventional cell."], "caution": "The crystal's structure or ground state is in some doubt; see the notes after the results.", "values": {"band_gap_eV": 2.08, "gap_type": "indirect", "valence_top_at": "near k = (0.31, 0, 0)", "conduction_bottom_at": "Γ", "least_direct_gap_eV": 2.41, "least_direct_gap_at": "Γ", "band_gap_with_spin_orbit_eV": 2.01, "least_direct_gap_with_spin_orbit_eV": 2.34}, "structure": {"cell": {"a": 4.271, "b": 8.147, "c": 14.368}, "sites": [["Sr", "4a", 0.0148, 0.1566, 0.1652], ["Te", "4a", 0.1091, 0.4051, 0.5741], ["S", "4a", 0.0094, 0.7787, 0.1377], ["S", "4a", 0.0178, 0.56, 0.7137], ["S", "4a", 0.0402, 0.4037, 1.0001]], "relaxed_in": "r²SCAN+rVV10", "starting_structure": "a guess, made by putting other elements into another crystal's structure, and relaxing or resizing it with learned potentials"}, "ground_state": {"method": "r²SCAN+rVV10", "program": "dft", "energy_above_hull_meV_per_atom": 0, "band_gap_eV": 1.58, "band_gap_with_spin_orbit_eV": 1.52, "magnetic_order": "none"}, "notes_on_the_results": {"notes": ["The remaining notes are on the crystal's structure and ground state.", "Only estimates put some other structures of this formula higher, so one may still be lower. They rest partly on a stored DFT result in the DFT code's r²SCAN, shifted by a fit to the scale of the DFT code's r²SCAN+rVV10, and partly on a structure that a learned potential relaxed, and DFT didn't."]}, "run_times": {"this_property": ["HSE06 single point with band energies (20 atoms, 30 k-points, bands at 7 k-points): 35 s on 32 vCPUs (AMD EPYC).", "HSE06 single point with band energies (20 atoms, 8 k-points, bands at 1 k-point): 19 s on 16 vCPUs (AMD EPYC).", "HSE06+SOC single point with band energies (20 atoms, 8 k-points, bands at 1 k-point): 83 s on 32 vCPUs (AMD EPYC).", "Together these used 68 vCPU-minutes."]}}